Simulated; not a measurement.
{"property": "nucleation of a metal on a surface: a small cluster, flat against heaped", "metal": "Nb", "atoms": 4, "substrate": "Ru(0001)", "series": ["Nb clusters on Ru(0001), by the number of atoms", "Clusters of 4 atoms on Ru(0001), by the metal", "Clusters of 4 Nb atoms, by the substrate"], "slab": "The slab was cut from the bulk crystal, and its lowest 32 atoms are held. Its cell has 64 atoms.", "method": "Plane-wave PAW DFT, with a dipole correction, a 3×3 k-mesh and 0.15 eV of Gaussian smearing, from which the energies are extrapolated to none. r²SCAN+rVV10 (cutoff 450 eV) chose the structures. RPBE (420 eV) and PBEsol (420 eV) relaxed those again wherever they give a value, with no wider search. Each of these has its own lattice constant, with r²SCAN+rVV10's c/a. In the DFT code each final energy had a search for lower electronic states with collinear spins, which doesn't try every magnetic order. There is no spin–orbit, zero-point or thermal term, and no vibrations were calculated. The free atom is in each method's lowest state, which needn't be the real atom's.", "search": "The learned potentials PET-MAD-S v1.6.0 and PET-OMat-S v1.0.0 (with D3) relaxed 200 random, grown and altered starts, and any that split or came within 4.3 Å of its periodic image was dropped. r²SCAN+rVV10 at 450 eV on a 2×2 k-mesh shifted off Γ began to relax 10 of their low structures, and went on with 3, of which 2 had the full settings. A potential also chose some of the relaxations' steps, but every structure here ends on DFT's own forces (at most 0.06 eV/Å, or 0.08 in the other relaxed methods).", "definitions": "A cluster is heaped if an atom sits on top of others, or stands over 1.2 Å above one and clearly further from the slab, so an upright one counts. Any other is called flat, and can be tilted, puckered or even three-dimensional. Either may be a saddle. One under which a bond of the slab has parted counts apart, as reacted. Reactions, alloying and defects weren't searched for. But for their difference, the energies are of the lower of flat and heaped, and a positive binding is a gain.", "known_errors": "This method missed our own marks against measurements. In r²SCAN+rVV10, dimers' binding on metals had a median error of 47% (0.09 eV; always guessing the measured median gives 34%), too strong in 6 of 14, with the right sign in 10 of 11 changes over 0.1 eV. Lone atoms' binding, nearly all on metals, had a median error of 26% (0.53 eV; always guessing the measured median gives 15%), too strong in 21 of 26, with the right sign in 48 of 62 changes over 0.1 eV. Whether the flat cluster of six is the lower gave the observed wetting in 50 of 59 pairs, and wrongly said 'wets' in 9 and 'does not wet' in 0, while guessing that metals alone are wetted gets 50. No nitride, silica or passivated face was among these. A search of twice the effort from another seed, on 25 random pairs of this sort, ended over 0.1 eV lower for 8 of 129 structures and as much higher for 1 (by at most 1.2 eV, or 11% of that one's binding against free atoms). It found 6 forms that the first hadn't, and missed 3. With a denser mesh (and a metal one layer thicker) or a wider sheet, the binding per atom of 12 clusters of four against free atoms moved by at most 0.09 eV (2%). Heaped less flat moved by at most 0.11 eV (10% of its mean size), but for one case whose new search missed the lowest heap, by 2.0 eV.", "doubts": ["Some of these results are doubtful; see the notes after them."], "energies_eV": {"heaped less flat, for the whole cluster (positive if flat is lower)": {"r²SCAN+rVV10": 1.93, "RPBE": 1.55, "PBEsol": 1.66}, "binding per atom, against lone adatoms": {"r²SCAN+rVV10": -0.16, "RPBE": -0.13, "PBEsol": -0.12}, "binding of the last atom, against a lone adatom": {"r²SCAN+rVV10": -0.35, "RPBE": -0.32, "PBEsol": -0.27}, "energy per atom over the bulk metal": {"r²SCAN+rVV10": 0.06, "RPBE": 0.13, "PBEsol": 0.17}, "binding per atom, against free atoms": {"r²SCAN+rVV10": 6.7, "RPBE": 6.26, "PBEsol": 7.53}, "binding against two clusters, of 2 and 2 atoms": {"r²SCAN+rVV10": -0.25, "RPBE": -0.22, "PBEsol": -0.16}}, "agreement_on_the_sign": {"heaped less flat, for the whole cluster (positive if flat is lower)": "all 3 methods agree", "binding per atom, against lone adatoms": "all 3 methods agree"}, "structures_in_r²SCAN+rVV10": {"surface_cell_ang": [[10.79, 0.0], [5.39, 9.34]], "flat": {"shape": "planar", "raised_atoms": 0, "distances_between_neighbours_ang": [3.0, 3.07, 3.07, 3.21, 3.21], "each_atom's_nearest_in_the_slab_ang": ["Ru 2.36, Ru 2.46, Ru 2.53", "Ru 2.33, Ru 2.34", "Ru 2.36, Ru 2.46, Ru 2.53", "Ru 2.34, Ru 2.43, Ru 2.43"], "heights_over_the_clean_slab's_highest_atom_but_H_ang": [1.96, 1.99, 1.96, 1.92], "largest_move_of_a_slab_atom_but_H_ang": 0.22, "bader_charge_e": 2.74, "atoms'_Hirshfeld_moments_muB": [0.0, 0.0, 0.0, 0.0], "moment_of_the_cell_muB": 0.0, "work_function_eV": 3.23, "binding_within_the_cluster_lifted_off_and_frozen_eV": 6.38, "binding_of_that_frozen_cluster_to_the_slab_eV": 20.42, "distance_to_its_periodic_image_ang": 6.6, "atoms_from_its_middle_ang": ["Nb -1.50 -0.04 0.00", "Nb 0.00 -2.72 0.03", "Nb 1.50 -0.04 0.00", "Nb 0.00 2.80 -0.04"], "nearest_slab_atoms_ang": ["Ru 1.44 -2.92 -1.79", "Ru 0.00 4.21 -1.90", "Ru -1.44 -2.92 -1.80", "Ru -2.78 -0.59 -1.91", "Ru 2.78 -0.59 -1.91", "Ru -1.41 1.79 -1.75", "Ru 1.41 1.79 -1.75", "Ru 0.00 -0.58 -1.88", "Ru 0.00 -5.25 -1.94"]}, "heaped": {"shape": "three-dimensional", "raised_atoms": 1, "distances_between_neighbours_ang": [2.45, 2.45, 2.46, 3.01, 3.01, 3.02], "each_atom's_nearest_in_the_slab_ang": ["Ru 2.50, Ru 2.55, Ru 2.55", "Ru 2.50, Ru 2.55, Ru 2.55", "Ru 3.98", "Ru 2.50, Ru 2.54, Ru 2.54"], "heights_over_the_clean_slab's_highest_atom_but_H_ang": [2.06, 2.06, 3.79, 2.06], "largest_move_of_a_slab_atom_but_H_ang": 0.16, "bader_charge_e": 1.95, "atoms'_Hirshfeld_moments_muB": [0.0, 0.0, 0.0, 0.0], "moment_of_the_cell_muB": 0.0, "work_function_eV": 3.72, "binding_within_the_cluster_lifted_off_and_frozen_eV": 10.3, "binding_of_that_frozen_cluster_to_the_slab_eV": 14.58, "distance_to_its_periodic_image_ang": 7.8, "atoms_from_its_middle_ang": ["Nb -1.51 -0.87 -0.43", "Nb 0.00 1.74 -0.43", "Nb 0.00 0.00 1.30", "Nb 1.51 -0.87 -0.43"], "nearest_slab_atoms_ang": ["Ru 2.74 -1.59 -2.49", "Ru 0.00 3.16 -2.49", "Ru -2.74 -1.58 -2.49", "Ru 1.40 0.81 -2.34", "Ru 0.00 -1.62 -2.34", "Ru -1.39 0.80 -2.34"]}}, "lone_adatom": {"binding_against_the_free_atom_eV": {"r²SCAN+rVV10": 6.86, "RPBE": 6.39, "PBEsol": 7.65}, "in_r²SCAN+rVV10": {"each_atom's_nearest_in_the_slab_ang": ["Ru 2.39, Ru 2.39, Ru 2.39"], "heights_over_the_clean_slab's_highest_atom_but_H_ang": [1.8], "largest_move_of_a_slab_atom_but_H_ang": 0.13, "bader_charge_e": 0.88, "atoms'_Hirshfeld_moments_muB": [0.0], "moment_of_the_cell_muB": 0.0, "work_function_eV": 4.34}}, "free_atom's_unpaired_electrons": {"r²SCAN+rVV10": 5.0, "RPBE": 5.0, "PBEsol": 5.0}, "bulk_metal_cohesive_energy_eV": {"r²SCAN+rVV10": 6.76, "RPBE": 6.39, "PBEsol": 7.7}, "clean_slab_in_r²SCAN+rVV10": {"work_function_eV": 5.15}, "other_runs": "Those of the lone adatom, the clean slab and the other references are in this pair's record of two atoms, and each smaller cluster's in its own.", "notes_on_the_results": {"doubts": ["The program questioned the state or energy of the free atom in PBEsol (fractionally_occupied_shell)."]}, "run_times": ["search for a cluster's structures on the learned potential PET-MAD-S v1.6.0 (68 atoms): 382 s on 8 vCPUs (AMD EPYC).", "search for a cluster's structures on the learned potential PET-OMat-S v1.0.0 (68 atoms): 328 s on 8 vCPUs (AMD EPYC).", "r²SCAN+rVV10 points of a first look at a cluster (first steps chosen on PET-MAD-S v1.6.0, corrected to them), in the DFT code, 5 runs (68 atoms): 89 to 229 s each on 8 vCPUs (AMD EPYC 9755, Intel Xeon).", "r²SCAN+rVV10 points of a first look at a cluster (first steps chosen on PET-OMat-S v1.0.0, corrected to them), in the DFT code, 5 runs (68 atoms): 94 to 251 s each on 8 vCPUs (AMD EPYC 9755, Intel Xeon).", "r²SCAN+rVV10 points that relax a cluster (first steps chosen on PET-MAD-S v1.6.0, corrected to them), in the DFT code (68 atoms): 409 s on 8 vCPUs (AMD EPYC 9755).", "r²SCAN+rVV10 points that relax a cluster, with the search for lower states (first steps chosen on PET-MAD-S v1.6.0, corrected to them), in the DFT code, 2 runs (68 atoms): 1,823 to 2,358 s each on 16 vCPUs (Intel Xeon, Intel Xeon 6975P-C).", "RPBE points that relax a cluster, with the search for lower states (first steps chosen on PET-MAD-S v1.6.0, corrected to them), in the DFT code, 2 runs (68 atoms): 414 to 639 s each on 16 vCPUs (AMD EPYC 9755, Intel Xeon).", "PBEsol points that relax a cluster, with the search for lower states (first steps chosen on PET-MAD-S v1.6.0, corrected to them), in the DFT code, 2 runs (68 atoms): 186 to 205 s each on 16 vCPUs (AMD EPYC).", "r²SCAN+rVV10 single points of a cluster lifted off its slab, with the search for lower states, in the DFT code, 2 runs (4 atoms): 580 to 737 s each on 8 vCPUs (AMD EPYC 9755, Intel Xeon)."]}